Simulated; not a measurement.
{"series": "Pairs of Li on a site of Ga with a defect between the sites in wurtzite GaN, at the charge -1", "what_changes": "the partner", "about": "These values are gathered from the members' own records, and the series may have further members that aren't given here. A pair of members is compared in the methods that have both. The methods disagree on it if two put it in opposite orders, each by more than any stated margin, and it's otherwise too close to tell if one is within that margin. Signs are counted likewise. A percentage is null where the mean size is within the margin. Agreement between methods doesn't show that they're right.", "quantities": [{"quantity": "the relaxation volume with the Fermi level tied to the valence band's edge, in Å³", "methods_and_checks": ["Plane-wave PAW DFT, from supercells' stresses, with each method on its own lattice. Against measurements, and as a share of their mean size, HSE06 missed the volumes of 12 dopants in Si, Ge, GaAs and diamond by 20% on average, the pressure shifts of 16 levels in Si, Ge, GaAs and InP by 19%, and the traceless dipoles of 6 defects in Si and diamond by 26%, with every clear sign right. Most of those levels' shifts are largely the band's own. No other host was checked, and so no oxide or nitride."], "members": [{"member": "an interstitial F", "HSE06": 9.2, "DD-r²SCAN": 8.9, "r²SCAN": 8.8}, {"member": "an interstitial H", "HSE06": 3.8, "DD-r²SCAN": 3.7, "r²SCAN": 3.6, "HSEsol": 3.6}, {"member": "an interstitial Li", "HSE06": 3.9, "DD-r²SCAN": 3.9, "r²SCAN": 3.8, "HSEsol": 3.7}], "agreement": {"margin": 0.7, "all methods": {"on_each_member's_sign": {"agree": 3, "disagree": 0}, "on_each_pair's_order": {"agree": 2, "disagree": 0, "too_close_to_tell": 1}}, "DD-r²SCAN against HSE06": {"on_each_member's_sign": {"agree": 3, "disagree": 0}, "on_each_pair's_order": {"agree": 2, "disagree": 0, "too_close_to_tell": 1}, "mean_difference": -0.133, "mean_absolute_difference_as_percent_of_the_mean_size": 2.4, "mean_absolute_difference_in_changes_between_members_as_percent_of_their_mean_size": 5.6}, "r²SCAN against HSE06": {"on_each_member's_sign": {"agree": 3, "disagree": 0}, "on_each_pair's_order": {"agree": 2, "disagree": 0, "too_close_to_tell": 1}, "mean_difference": -0.233, "mean_absolute_difference_as_percent_of_the_mean_size": 4.1, "mean_absolute_difference_in_changes_between_members_as_percent_of_their_mean_size": 5.6}, "HSEsol against HSE06": {"on_each_member's_sign": {"agree": 2, "disagree": 0}, "on_each_pair's_order": {"agree": 0, "disagree": 0, "too_close_to_tell": 1}, "mean_difference": -0.2, "mean_absolute_difference_as_percent_of_the_mean_size": 5.2, "mean_absolute_difference_in_changes_between_members_as_percent_of_their_mean_size": null}}}]}